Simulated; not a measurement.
{"formula": "Ca4Pt3Ag", "space_group": "Pmm2", "property": "Bader charges", "method": {"name": "r²SCAN, with Bader's analysis of the density", "program": "our DFT code", "known_error": "In our tests on over 100 crystals, our DFT code's and VASP's mean charges of an element differed by 0.01 e in the median, and by about 0.3 e at most, in perchlorates, where our DFT code's match a calculation with all the electrons."}, "notes": ["Sites are numbered by element in the order of the structure's list, and are given only where an element's atoms differ by 0.05 e or more.", "A Bader charge is not an oxidation state: in a salt it's usually smaller, and in an alloy it also counts how the atoms share the space.", "Our own script averages the atoms' charges, and gives any maximum of the density on a bond between two like atoms of a non-metal or metalloid to those atoms.", "Electrons between the atoms, as in an electride, count as an atom's unless the density has a maximum there.", "The values leave out spin–orbit coupling."], "values": {"mean_charges_e": {"Ca": 1.38, "Pt": -1.52, "Ag": -0.94}, "charges_of_unlike_sites_e": {"Pt1": -1.5, "Pt2": -1.48, "Pt3": -1.59}, "mean_basin_volumes_Å3": {"Ca": 14.2, "Pt": 33.6, "Ag": 30.8}}, "structure": {"cell": {"a": 3.959, "b": 4.418, "c": 10.767}, "sites": [["Ca", "1a", 0, 0, 0], ["Ca", "1b", 0, 0.5, 0.297], ["Ca", "1c", 0.5, 0, 0.5068], ["Ca", "1d", 0.5, 0.5, 0.7741], ["Pt", "1a", 0, 0, 0.725], ["Pt", "1b", 0, 0.5, 0.5672], ["Pt", "1c", 0.5, 0, 0.2215], ["Ag", "1d", 0.5, 0.5, 0.0706]], "relaxed_in": "r²SCAN", "starting_structure": "a guess, made by putting other elements into a known structure and scaling its cell"}, "ground_state": {"method": "r²SCAN", "program": "our DFT code", "energy_above_hull_meV_per_atom": 22, "magnetic_order": "none"}, "run_times": {"this_property": ["Our DFT code, r²SCAN single point with Bader charges (8 atoms, 486 k-points): 68 s on 4 vCPUs (Intel Xeon)."]}}